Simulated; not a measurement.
{"series": "On the (111) face of a bixbyite oxide, NbCl₅ hands one Cl to a metal atom, while the rest of it bonds to an O atom", "what_changes": "the compound", "about": "These values are gathered from the members' own records, and the series may have further members that aren't given here. A pair of members is compared in the methods that have both. The methods disagree on it if two put it in opposite orders, each by more than any stated margin, and it's otherwise too close to tell if one is within that margin. Signs are counted likewise. A percentage is null where the mean size is within the margin. Agreement between methods doesn't show that they're right.", "quantities": [{"quantity": "the barrier from the lowest earlier minimum on the surface to the saddle, in eV", "methods_and_checks": ["A model of a step in thermal atomic layer etching. Materials and reagents are varied systematically, so this pair needn't be a known or workable etch. A star marks what is bound to the surface. Each gas is the one written molecule, though some would condense or form dimers, as those of Al and Ga do strongly. Plane-wave PAW DFT on slabs in the DFT code, with no zero-point terms. A learned potential proposed the structures, r²SCAN+rVV10 converged them, and any other method is a single point on those. This sort of step hasn't been checked against measurements on surfaces. RPBE has no dispersion term, so can put a state that dispersion binds, as it does a large adsorbed molecule, far too high. The methods' agreement is therefore also counted without it. A search with twice the effort and another seed led DFT to a highest saddle or a product over 0.1 eV lower in 8 of 28 repeated cases (by up to 1.19 eV), and to another sort of outcome in 3. On bare oxides alone, it found a lower one in 4 of 7. Products in which the halogen has also taken the site of one of the surface's O weren't sought, so the series leave out the few that turned up. "], "members": [{"member": "In₂O₃", "note": "O* + NbCl₅ → O–NbCl₄* + Cl*. Nb goes to a bridging O that isn't bonded to that In atom. No path was converged up to one of its minima, so a higher saddle may lie there. Other bonds have also changed by the path's end. Another bond has changed by its saddle, so its barrier may be partly another reaction's. Its own record lists a doubt. ", "r²SCAN+rVV10": 0.98, "HSE06-D3(BJ)": 0.98, "rev-vdW-DF2": 1.08, "RPBE": 1.3, "ωB97M-V": 1.02}, {"member": "Y₂O₃", "note": "O* + NbCl₅ → O–NbCl₄* + Cl*. Nb goes to a bridging O that isn't bonded to that Y atom. The Nb–O bond is already made at the path's start, and its forming may have a barrier. The ligand lands beside the reacting atom. Its own record lists a doubt.", "r²SCAN+rVV10": 0.18, "HSE06-D3(BJ)": 0.17, "rev-vdW-DF2": 0.15, "RPBE": -0.02}], "agreement": {"margin": 0.03, "all methods but RPBE": {"on_each_member's_sign": {"agree": 2, "disagree": 0}, "on_each_pair's_order": {"agree": 1, "disagree": 0}}, "all methods": {"on_each_member's_sign": {"agree": 1, "disagree": 0, "too_close_to_tell": 1}, "on_each_pair's_order": {"agree": 1, "disagree": 0}}, "HSE06-D3(BJ) against r²SCAN+rVV10": {"on_each_member's_sign": {"agree": 2, "disagree": 0}, "on_each_pair's_order": {"agree": 1, "disagree": 0}, "mean_difference": -0.005, "mean_absolute_difference_as_percent_of_the_mean_size": 0.9, "mean_absolute_difference_in_changes_between_members_as_percent_of_their_mean_size": 1.2}, "rev-vdW-DF2 against r²SCAN+rVV10": {"on_each_member's_sign": {"agree": 2, "disagree": 0}, "on_each_pair's_order": {"agree": 1, "disagree": 0}, "mean_difference": 0.035, "mean_absolute_difference_as_percent_of_the_mean_size": 11.2, "mean_absolute_difference_in_changes_between_members_as_percent_of_their_mean_size": 16.3}, "RPBE against r²SCAN+rVV10": {"on_each_member's_sign": {"agree": 1, "disagree": 0, "too_close_to_tell": 1}, "on_each_pair's_order": {"agree": 1, "disagree": 0}, "mean_difference": 0.06, "mean_absolute_difference_as_percent_of_the_mean_size": 44.8, "mean_absolute_difference_in_changes_between_members_as_percent_of_their_mean_size": 65.0}}}, {"quantity": "the largest rise on the whole way from the reactants to the products, any desorption included, in eV", "methods_and_checks": ["A model of a step in thermal atomic layer etching. Materials and reagents are varied systematically, so this pair needn't be a known or workable etch. A star marks what is bound to the surface. Each gas is the one written molecule, though some would condense or form dimers, as those of Al and Ga do strongly. Plane-wave PAW DFT on slabs in the DFT code, with no zero-point terms. A learned potential proposed the structures, r²SCAN+rVV10 converged them, and any other method is a single point on those. This sort of step hasn't been checked against measurements on surfaces. RPBE has no dispersion term, so can put a state that dispersion binds, as it does a large adsorbed molecule, far too high. The methods' agreement is therefore also counted without it. A search with twice the effort and another seed led DFT to a highest saddle or a product over 0.1 eV lower in 8 of 28 repeated cases (by up to 1.19 eV), and to another sort of outcome in 3. On bare oxides alone, it found a lower one in 4 of 7. Products in which the halogen has also taken the site of one of the surface's O weren't sought, so the series leave out the few that turned up. "], "members": [{"member": "In₂O₃", "note": "O* + NbCl₅ → O–NbCl₄* + Cl*. Nb goes to a bridging O that isn't bonded to that In atom. No path was converged up to one of its minima, so a higher saddle may lie there. Other bonds have also changed by the path's end. Another bond has changed by its saddle, so its barrier may be partly another reaction's. Its own record lists a doubt. ", "r²SCAN+rVV10": 0.98, "HSE06-D3(BJ)": 0.98, "rev-vdW-DF2": 1.08, "RPBE": 1.3, "ωB97M-V": 1.02}, {"member": "Y₂O₃", "note": "O* + NbCl₅ → O–NbCl₄* + Cl*. Nb goes to a bridging O that isn't bonded to that Y atom. The Nb–O bond is already made at the path's start, and its forming may have a barrier. The ligand lands beside the reacting atom. Its own record lists a doubt.", "r²SCAN+rVV10": 0.18, "HSE06-D3(BJ)": 0.17, "rev-vdW-DF2": 0.15, "RPBE": -0.02}], "agreement": {"margin": 0.03, "all methods but RPBE": {"on_each_member's_sign": {"agree": 2, "disagree": 0}, "on_each_pair's_order": {"agree": 1, "disagree": 0}}, "all methods": {"on_each_member's_sign": {"agree": 1, "disagree": 0, "too_close_to_tell": 1}, "on_each_pair's_order": {"agree": 1, "disagree": 0}}, "HSE06-D3(BJ) against r²SCAN+rVV10": {"on_each_member's_sign": {"agree": 2, "disagree": 0}, "on_each_pair's_order": {"agree": 1, "disagree": 0}, "mean_difference": -0.005, "mean_absolute_difference_as_percent_of_the_mean_size": 0.9, "mean_absolute_difference_in_changes_between_members_as_percent_of_their_mean_size": 1.2}, "rev-vdW-DF2 against r²SCAN+rVV10": {"on_each_member's_sign": {"agree": 2, "disagree": 0}, "on_each_pair's_order": {"agree": 1, "disagree": 0}, "mean_difference": 0.035, "mean_absolute_difference_as_percent_of_the_mean_size": 11.2, "mean_absolute_difference_in_changes_between_members_as_percent_of_their_mean_size": 16.3}, "RPBE against r²SCAN+rVV10": {"on_each_member's_sign": {"agree": 1, "disagree": 0, "too_close_to_tell": 1}, "on_each_pair's_order": {"agree": 1, "disagree": 0}, "mean_difference": 0.06, "mean_absolute_difference_as_percent_of_the_mean_size": 44.8, "mean_absolute_difference_in_changes_between_members_as_percent_of_their_mean_size": 65.0}}}, {"quantity": "the saddle's energy from the gas, in eV", "methods_and_checks": ["A model of a step in thermal atomic layer etching. Materials and reagents are varied systematically, so this pair needn't be a known or workable etch. A star marks what is bound to the surface. Each gas is the one written molecule, though some would condense or form dimers, as those of Al and Ga do strongly. Plane-wave PAW DFT on slabs in the DFT code, with no zero-point terms. A learned potential proposed the structures, r²SCAN+rVV10 converged them, and any other method is a single point on those. This sort of step hasn't been checked against measurements on surfaces. RPBE has no dispersion term, so can put a state that dispersion binds, as it does a large adsorbed molecule, far too high. The methods' agreement is therefore also counted without it. A search with twice the effort and another seed led DFT to a highest saddle or a product over 0.1 eV lower in 8 of 28 repeated cases (by up to 1.19 eV), and to another sort of outcome in 3. On bare oxides alone, it found a lower one in 4 of 7. Products in which the halogen has also taken the site of one of the surface's O weren't sought, so the series leave out the few that turned up. "], "members": [{"member": "In₂O₃", "note": "O* + NbCl₅ → O–NbCl₄* + Cl*. Nb goes to a bridging O that isn't bonded to that In atom. No path was converged up to one of its minima, so a higher saddle may lie there. Other bonds have also changed by the path's end. Another bond has changed by its saddle, so its barrier may be partly another reaction's. Its own record lists a doubt. ", "r²SCAN+rVV10": -1.91, "HSE06-D3(BJ)": -2.14, "rev-vdW-DF2": -1.28, "RPBE": 0.4, "ωB97M-V": -2.06}, {"member": "Y₂O₃", "note": "O* + NbCl₅ → O–NbCl₄* + Cl*. Nb goes to a bridging O that isn't bonded to that Y atom. The Nb–O bond is already made at the path's start, and its forming may have a barrier. The ligand lands beside the reacting atom. Its own record lists a doubt.", "r²SCAN+rVV10": -3.92, "HSE06-D3(BJ)": -4.25, "rev-vdW-DF2": -3.49, "RPBE": -2.31}], "agreement": {"margin": 0.03, "all methods but RPBE": {"on_each_member's_sign": {"agree": 2, "disagree": 0}, "on_each_pair's_order": {"agree": 1, "disagree": 0}}, "all methods": {"on_each_member's_sign": {"agree": 1, "disagree": 1}, "on_each_pair's_order": {"agree": 1, "disagree": 0}}, "HSE06-D3(BJ) against r²SCAN+rVV10": {"on_each_member's_sign": {"agree": 2, "disagree": 0}, "on_each_pair's_order": {"agree": 1, "disagree": 0}, "mean_difference": -0.28, "mean_absolute_difference_as_percent_of_the_mean_size": 9.6, "mean_absolute_difference_in_changes_between_members_as_percent_of_their_mean_size": 5.0}, "rev-vdW-DF2 against r²SCAN+rVV10": {"on_each_member's_sign": {"agree": 2, "disagree": 0}, "on_each_pair's_order": {"agree": 1, "disagree": 0}, "mean_difference": 0.53, "mean_absolute_difference_as_percent_of_the_mean_size": 18.2, "mean_absolute_difference_in_changes_between_members_as_percent_of_their_mean_size": 10.0}, "RPBE against r²SCAN+rVV10": {"on_each_member's_sign": {"agree": 1, "disagree": 1}, "on_each_pair's_order": {"agree": 1, "disagree": 0}, "mean_difference": 1.96, "mean_absolute_difference_as_percent_of_the_mean_size": 67.2, "mean_absolute_difference_in_changes_between_members_as_percent_of_their_mean_size": 34.8}}}, {"quantity": "the adsorption energy, in eV", "methods_and_checks": ["A model of a step in thermal atomic layer etching. Materials and reagents are varied systematically, so this pair needn't be a known or workable etch. A star marks what is bound to the surface. Each gas is the one written molecule, though some would condense or form dimers, as those of Al and Ga do strongly. Plane-wave PAW DFT on slabs in the DFT code, with no zero-point terms. A learned potential proposed the structures, r²SCAN+rVV10 converged them, and any other method is a single point on those. This sort of step hasn't been checked against measurements on surfaces. RPBE has no dispersion term, so can put a state that dispersion binds, as it does a large adsorbed molecule, far too high. The methods' agreement is therefore also counted without it. A search with twice the effort and another seed led DFT to a highest saddle or a product over 0.1 eV lower in 8 of 28 repeated cases (by up to 1.19 eV), and to another sort of outcome in 3. On bare oxides alone, it found a lower one in 4 of 7. Products in which the halogen has also taken the site of one of the surface's O weren't sought, so the series leave out the few that turned up. "], "members": [{"member": "In₂O₃", "note": "O* + NbCl₅ → O–NbCl₄* + Cl*. The gas is bound as an adduct, by its Nb to the surface's O. Its own record lists a doubt.", "r²SCAN+rVV10": -2.88, "HSE06-D3(BJ)": -3.12, "rev-vdW-DF2": -2.36, "RPBE": -0.9, "ωB97M-V": -3.08}, {"member": "Y₂O₃", "note": "O* + NbCl₅ → O–NbCl₄* + Cl*. The gas is bound as an adduct, by its Nb to the surface's O. A ligand has all but passed to the surface. The ligand lands beside the reacting atom. Its own record lists a doubt.", "r²SCAN+rVV10": -4.1, "HSE06-D3(BJ)": -4.41, "rev-vdW-DF2": -3.64, "RPBE": -2.29}], "agreement": {"margin": 0.03, "all methods but RPBE": {"on_each_member's_sign": {"agree": 2, "disagree": 0}, "on_each_pair's_order": {"agree": 1, "disagree": 0}}, "all methods": {"on_each_member's_sign": {"agree": 2, "disagree": 0}, "on_each_pair's_order": {"agree": 1, "disagree": 0}}, "HSE06-D3(BJ) against r²SCAN+rVV10": {"on_each_member's_sign": {"agree": 2, "disagree": 0}, "on_each_pair's_order": {"agree": 1, "disagree": 0}, "mean_difference": -0.275, "mean_absolute_difference_as_percent_of_the_mean_size": 7.9, "mean_absolute_difference_in_changes_between_members_as_percent_of_their_mean_size": 5.7}, "rev-vdW-DF2 against r²SCAN+rVV10": {"on_each_member's_sign": {"agree": 2, "disagree": 0}, "on_each_pair's_order": {"agree": 1, "disagree": 0}, "mean_difference": 0.49, "mean_absolute_difference_as_percent_of_the_mean_size": 14.0, "mean_absolute_difference_in_changes_between_members_as_percent_of_their_mean_size": 4.9}, "RPBE against r²SCAN+rVV10": {"on_each_member's_sign": {"agree": 2, "disagree": 0}, "on_each_pair's_order": {"agree": 1, "disagree": 0}, "mean_difference": 1.89, "mean_absolute_difference_as_percent_of_the_mean_size": 54.3, "mean_absolute_difference_in_changes_between_members_as_percent_of_their_mean_size": 13.9}}}]}